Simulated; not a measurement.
{"formula": "As8Se3", "space_group": "R-3m", "property": "plasma frequency and Fermi velocity", "method": {"name": "r²SCAN+rVV10", "program": "The DFT code and BoltzTraP2 26.3.1", "known_error": "In our tests on 28 metals, its plasma frequencies missed the measured ones by 13% in the median and were mostly too high, most of all in the magnets Fe and FeSn, at 1.7 and 2.6 times the measured."}, "notes": ["BoltzTraP2 interpolated the bands from 1943 irreducible k-points. The sums over the Fermi surface are at 300 K, without spin–orbit coupling. The plasma frequency is Drude's, unscreened. All electrons are taken to have one mean free path λ, which isn't calculated. Correlations that make electrons heavier are left out."], "caution": "Some of these results are doubtful; see the notes after them.", "values": {"plasma_frequency_eV": 1.49, "rms_fermi_velocity_1e5_m_per_s": 4.68, "resistivity_times_mean_free_path_1e-16_ohm_m2": 107, "lowest_plasma_frequency_eV": 1.34, "highest_plasma_frequency_eV": 1.56, "resistivity_times_mean_free_path_along_best_axis_1e-16_ohm_m2": 98.9, "resistivity_times_mean_free_path_along_worst_axis_1e-16_ohm_m2": 128}, "structure": {"cell": {"a": 3.747, "c": 61.524}, "sites": [["As", "6c", 0, 0, 0.0973], ["As", "6c", 0, 0, 0.1771], ["As", "6c", 0, 0, 0.3618], ["As", "6c", 0, 0, 0.4517], ["Se", "3a", 0, 0, 0], ["Se", "6c", 0, 0, 0.2811]], "relaxed_in": "r²SCAN+rVV10", "starting_structure": "a guess, made by putting other elements into a known structure and scaling its cell"}, "ground_state": {"method": "r²SCAN+rVV10", "program": "dft", "energy_above_hull_meV_per_atom": 22, "magnetic_order": "none"}, "notes_on_the_results": {"notes": ["The plasma frequency is 1.56 eV in the ab plane and 1.34 along c, with a root mean square of 1.49. On their own k-mesh, these sums have 0.088 states per eV and atom at the Fermi level.", "The resistivity times λ is 98.9 × 10⁻¹⁶ Ω m² in the ab plane and 128 along c, with a harmonic mean of 107.", "In this method it has few carriers, whose number rests on a slight overlap of the bands, so these figures are only rough."]}, "run_times": {"this_property": ["r²SCAN+rVV10 single point with band energies, 10 runs (11 atoms, 256 k-points): from 10 s (bands at 40 k-points) to 54 s (bands at 971 k-points) on 16 vCPUs (AMD EPYC), summing to 4.5 min.", "BoltzTraP2, band interpolation and Boltzmann transport, 5 runs (11 atoms, 5 bands): from 4 s (40 irreducible k-points) to 27 s (1,943 irreducible k-points) on 4 vCPUs (AMD EPYC), summing to 46 s.", "Together these used 75 vCPU-minutes."]}}